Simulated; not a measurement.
{"film": "amorphous InGaZnO₄ (cooled at 3 K/ps)", "defect": "one added Cl", "method": "Plane-wave PAW DFT in our DFT code, at the one k-point (¼, ¼, ¼) and at the film's own fixed lattice. r²SCAN found the structures, with the middle of a smooth cutoff at 330 eV in the searches and then at 540 eV. HSE06, DD-PBE0 and HISS are single points at those structures, at 510 eV. DD-PBE0 has 1/ε∞ = 0.275 of exact exchange, by the film's calculated ε∞, and HISS is a double range-separated hybrid. An even number of electrons was relaxed without spin, and then tested for a lower magnetic state in r²SCAN, but not in the hybrids. \"HSE06, relaxed\" is no single point, but has each structure converged again in HSE06. At each charge DFT relaxed starting structures about the site. Where a first round of those gave a form of the wanted sort, with an even number of electrons, a learned potential proposed more. The lowest form of that sort was taken, which needn't be the lowest in the cell. Where hops were searched, it then settled, step by step, into any lower minimum that it reaches with its charge kept, either over less than 0.2 eV or, if that minimum is no hop away, by a way no higher than its lowest hop. The film wasn't annealed about it. Only the ion Cl⁻ was searched, between the film's atoms or in the place of an O that it pushes out. The first starts lay within about 3.5 Å of the chosen O, and were followed wherever they relaxed to. A hop moves the defect by over 1.5 Å, or changes which anions are bonded to each other. It keeps its charge all the way, and in r²SCAN has a barrier back of at least 0.15 eV. Ways on which the charge leaves for a band weren't aimed at, and don't count. A move of under 2.5 Å counts only if the ion both loses a metal and gains one. Changing places with an O was hardly searched. A hop may only cross the void that it's in, and leaving that can take several times as much, so the lowest doesn't show how mobile it is. A hop's barrier is r²SCAN's highest saddle over the start, with no zero-point energy or correction for images. Where it has several, those within 0.1 eV of that one were tested too, and some lower ones, as where its prefactor is large. Its rate adds the waiting time over any of them that lengthens the wait by a quarter or more in some method. An untested one may still be the slowest. A rate is along that one way, and counts no time in any minimum but the start. A hop's end may fall further. A single hop may be undone, so these aren't the activation energies of diffusion. Rates are from harmonic transition-state theory with quantum modes and no thermal expansion, times Skodje and Truhlar's tunnelling factor for a parabolic barrier. A prefactor is one saddle's rate divided by exp(−barrier/kT), so it includes the zero-point energy, which the barrier leaves out. Every method's rate has r²SCAN's prefactor, in which any other mode within 15 cm⁻¹ of zero counts as 15. A hop is a site's lowest of its sort in r²SCAN, even where the defect would sooner ionise. A site has no value where none of that sort was converged, and may have none where its search suggests a lower one, so those that have one needn't be typical. Nor has it one in a method in which the hop is shallow, with a filled level at its start or a counted saddle over the conduction edge or within 0.3 eV of it. Of a site's hops that end with the same sort of bonds among anions, only the lowest counts, and none does where a lower way was left unjoined. Two sites that lead to one form and hop count once. Each quantity is over the sites that have it in all the methods shown, if there are at least four, and a method that lacks over a fifth of its sites isn't shown. Any groups are by the metals about the defect's anion at the start.", "film's_making": "The film is modelled by 8 cubic, periodic and stoichiometric cells of 168 atoms, with no surface and no hydrogen of their own. A learned potential cooled each from a melt, at 3 K/ps from 1,900 to 700 K, at no pressure. r²SCAN relaxed the cells to zero pressure, though a cube keeps a shear stress of about 1 GPa, and aged them: it put a vacancy (neutral, and +2) or a proton at each O, or a hydride beside each metal atom, relaxed, undid that and relaxed again, and kept any form that was over 0.04 eV lower with no O–O or metal–metal bond. A wider search can still find lower ones. A sputtered or ALD film isn't made so, and its structure may differ.", "known_errors": {"hops": "At 14 sites of seven such defects in two compositions, r²SCAN's search was repeated with about twice the starts and paths. Two, of F and Cl in an O's place, found lower starts and hadn't ended. Of the others' 14 lowest barriers, eight stayed within 0.05 eV, and six fell, by 3 to 23%, so a lower hop is often missed. Converged again in cells four times as large, in r²SCAN at the lower cutoff, 13 barriers moved by 0.06 eV (root mean square; 4% of their mean), and one of them by about 20%. Another, which moves 26 atoms, didn't converge there. At the same structures, 94 r²SCAN barriers, none of them O₂'s, differed in VASP by 0.05 eV (root mean square; 4% of their mean), and the oxide ion's by 9%. Against the RPA at the same structures, 131 barriers of F, Cl, N₂ and the oxide ion differed by 8% in r²SCAN, 4% in HSE06, 5% in DD-PBE0 and 14% in HISS (root mean squares, over their mean of 1.3 eV). These defects' prefactors weren't tested, and nor was the harmonic approximation."}, "lab_check": {"hops": "We know of no measured barrier or rate that is surely this defect's, so these values are unchecked."}, "density_g/cm³": 5.88, "sites": "8 in 8 cells, each an O that was chosen at random, apart from its cell's others", "sites_at_which_a_hop_was_found,_by_charge": {"−1": 8}, "the barrier of the lowest hop found at charge −1 (Cl moves to another place), in eV": {"sites": 8, "mean": {"r²SCAN": 1.18, "HSE06": 1.15, "DD-PBE0": 1.15, "HISS": 1.14, "HSE06, relaxed": 1.15}, "standard_deviation": {"r²SCAN": 0.52, "HSE06": 0.49, "DD-PBE0": 0.5, "HISS": 0.5, "HSE06, relaxed": 0.5}, "least": {"r²SCAN": 0.5, "HSE06": 0.45, "DD-PBE0": 0.43, "HISS": 0.33, "HSE06, relaxed": 0.44}, "most": {"r²SCAN": 1.8, "HSE06": 1.87, "DD-PBE0": 1.89, "HISS": 1.98, "HSE06, relaxed": 1.87}}, "log10 of the rate per second of the lowest hop found at charge −1 (Cl moves to another place), at 100 °C": {"sites": 8, "mean": {"r²SCAN": -3.4, "HSE06": -3.0, "DD-PBE0": -2.9, "HISS": -2.8, "HSE06, relaxed": -3.0}, "standard_deviation": {"r²SCAN": 7.2, "HSE06": 6.6, "DD-PBE0": 6.6, "HISS": 6.5, "HSE06, relaxed": 6.7}}, "log10 of the rate per second of the lowest hop found at charge −1 (Cl moves to another place), at 250 °C": {"sites": 8, "mean": {"r²SCAN": 1.2, "HSE06": 1.5, "DD-PBE0": 1.5, "HISS": 1.7, "HSE06, relaxed": 1.5}, "standard_deviation": {"r²SCAN": 5.2, "HSE06": 4.8, "DD-PBE0": 4.7, "HISS": 4.6, "HSE06, relaxed": 4.8}}, "log10 of the rate per second of the lowest hop found at charge −1 (Cl moves to another place), at 400 °C": {"sites": 8, "mean": {"r²SCAN": 3.7, "HSE06": 4.0, "DD-PBE0": 4.0, "HISS": 4.1, "HSE06, relaxed": 4.0}, "standard_deviation": {"r²SCAN": 4.1, "HSE06": 3.7, "DD-PBE0": 3.7, "HISS": 3.6, "HSE06, relaxed": 3.7}}}